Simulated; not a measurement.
{"formula": "BiU2O2", "space_group": "I4/mmm", "property": "Bader charges", "method": {"name": "r²SCAN, with Bader's analysis of the density", "program": "our DFT code", "known_error": "In our tests on over 100 crystals, our DFT code's and VASP's mean charges of an element differed by 0.01 e in the median, and by about 0.3 e at most, in perchlorates, where our DFT code's match a calculation with all the electrons."}, "notes": ["A Bader charge is not an oxidation state: in a salt it's usually smaller, and in an alloy it also counts how the atoms share the space.", "Our own script averages the atoms' charges, and gives any maximum of the density on a bond between two like atoms of a non-metal or metalloid to those atoms.", "Electrons between the atoms, as in an electride, count as an atom's unless the density has a maximum there.", "The remaining notes are on the crystal's structure and ground state.", "A partly filled 5f shell has several states in r²SCAN, and a calculation can end in one that is up to 0.1 eV per atom above the lowest, with another gap and another ranking of the magnetic orders. In our tests, r²SCAN's volumes for metals with moments on uranium ran from 4% too small to 7% too large.", "Spin–orbit coupling, which is left out, splits the 5f bands of uranium, and DFT can miss strong correlation in them, so the real states at the Fermi level may be quite different.", "Without a U, r²SCAN can turn an insulating oxide or halide with moments into a metal.", "r²SCAN can give a metal moments that are too large, or that the real one lacks, and can choose the wrong order."], "caution": "The crystal's structure or ground state is in some doubt; see the notes after the results.", "structure": {"cell": {"a": 3.993, "c": 12.815}, "sites": [["Bi", "2a", 0, 0, 0], ["U", "4e", 0, 0, 0.3459], ["O", "4d", 0, 0.5, 0.25]], "relaxed_in": "r²SCAN", "starting_structure": "a guess, made by putting other elements into another crystal's structure, and relaxing or resizing it with learned potentials"}, "values": {"mean_charges_e": {"Bi": -1.3, "U": 2.0, "O": -1.35}, "mean_basin_volumes_Å3": {"Bi": 37.4, "U": 20.4, "O": 12.0}}, "ground_state": {"method": "r²SCAN", "program": "our DFT code", "energy_above_hull_meV_per_atom": null, "magnetic_order": "ferromagnetic"}, "notes_on_the_results": {"notes": ["The remaining notes are on the crystal's structure and ground state.", "The ground state's moments on uranium are the spins alone, without the orbital moments that spin–orbit coupling brings. The real moments on uranium, and their order, may be quite different, and in many such metals they vanish.", "An order of the f orbitals strains the crystal by up to 0.4% and shifts atoms by up to 0.02 Å, which is averaged out in the structure that is given.", "The f electrons can settle in several states here, and a plain start needn't reach the lowest. So after a first relaxation and search of the magnetic orders, our DFT code searched for it, on coarse settings and with no symmetry imposed. The r²SCAN structure and order were then found again, starting from that search's orbitals, which may have less symmetry than the structure that is given. A lower state may still exist, as in a larger cell. The crystal isn't compared with competing phases, since their orbitals weren't searched in that way. The ground state wasn't run with spin–orbit coupling, since such a run can't be started from chosen orbitals here."]}, "run_times": {"this_property": ["Our DFT code, r²SCAN single point with Bader charges (5 atoms, 924 k-points, spin-polarised): 13 min on 4 vCPUs (Intel Xeon)."]}}